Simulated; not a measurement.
{"formula": "Pd12P5", "space_group": "I4/m", "property": "plasma frequency and Fermi velocity", "method": {"name": "r²SCAN", "program": "The DFT code and BoltzTraP2 26.3.1", "known_error": "In our tests on 28 metals, its plasma frequencies missed the measured ones by 13% in the median and were mostly too high, most of all in the magnets Fe and FeSn, at 1.7 and 2.6 times the measured."}, "notes": ["BoltzTraP2 interpolated the bands from 914 irreducible k-points. The sums over the Fermi surface are at 300 K, without spin–orbit coupling. The plasma frequency is Drude's, unscreened. All electrons are taken to have one mean free path λ, which isn't calculated. Correlations that make electrons heavier are left out."], "structure": {"cell": {"a": 9.403, "c": 5.624}, "sites": [["Pd", "8h", 0.0421, 0.3629, 0], ["Pd", "16i", 0.1269, 0.8314, 0.2526], ["P", "2a", 0, 0, 0], ["P", "8h", 0.203, 0.5566, 0]], "relaxed_in": "r²SCAN", "starting_structure": "a guess, made by putting other elements into another crystal's structure, and relaxing or resizing it with learned potentials"}, "values": {"plasma_frequency_eV": 3.21, "rms_fermi_velocity_1e5_m_per_s": 3.54, "resistivity_times_mean_free_path_1e-16_ohm_m2": 18.2, "lowest_plasma_frequency_eV": 3.04, "highest_plasma_frequency_eV": 3.53, "resistivity_times_mean_free_path_along_best_axis_1e-16_ohm_m2": 14.8, "resistivity_times_mean_free_path_along_worst_axis_1e-16_ohm_m2": 20.5}, "ground_state": {"method": "r²SCAN", "program": "dft", "energy_above_hull_meV_per_atom": 65, "magnetic_order": "none"}, "notes_on_the_results": {"notes": ["The plasma frequency is 3.04 eV in the ab plane and 3.53 along c, with a root mean square of 3.21. On their own k-mesh, these sums have 0.46 states per eV and atom at the Fermi level.", "The resistivity times λ is 20.5 × 10⁻¹⁶ Ω m² in the ab plane and 14.8 along c, with a harmonic mean of 18.2."]}, "run_times": {"this_property": ["r²SCAN single point with band energies, 8 runs (17 atoms, 180 k-points): from 12 s (bands at 50 k-points) to 50 s (bands at 457 k-points) on 16 vCPUs (Intel Xeon), summing to 4.3 min.", "BoltzTraP2, band interpolation and Boltzmann transport, 4 runs (17 atoms, 8 bands): from 3 s (50 irreducible k-points) to 7 s (914 irreducible k-points) on 4 vCPUs (Intel Xeon), summing to 17 s.", "Together these used 70 vCPU-minutes."]}}